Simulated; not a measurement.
{"formula": "Ba3SrBiO6", "space_group": "R-3", "property": "elastic stiffness", "method": {"name": "r²SCAN, from the stresses under strains of about 1% with the atoms relaxed, at 0 K", "program": "dft", "known_error": "In our tests of r²SCAN on semiconductors and insulators without moments, the bulk modulus was typically 6% from the measured one (167 crystals), and the shear modulus 4%, mostly too high (57)."}, "notes": ["The constants are the independent ones, in Voigt's notation, with x along a and y in the plane of a and b.", "The first three moduli are a polycrystal's, as Hill's means of Reuss's and Voigt's bounds, and they give the sound speeds and the Debye temperature. The hydrostatic bulk modulus is a single crystal's, in the limit of zero pressure. The minimum conductivity is Cahill's estimate of what vibrations alone would carry in the same solid fully disordered, at high temperature, and isn't the crystal's.", "An elastically stable crystal can still have unstable vibrations.", "The values leave out spin–orbit coupling."], "values": {"bulk_modulus_GPa": 78.1, "shear_modulus_GPa": 36.6, "young_modulus_GPa": 95.0, "poisson_ratio": 0.3, "elastically_stable": true, "elastic_constants_GPa": {"C11": 120, "C12": 55.5, "C13": 46.0, "C33": 173, "C44": 34.2, "C14": 5.2, "C15": -1.5}, "density_g_per_cm3": 6.56, "hydrostatic_bulk_modulus_GPa": 77.4, "bulk_modulus_bounds_GPa": [77.4, 78.7], "shear_modulus_bounds_GPa": [35.4, 37.9], "universal_anisotropy_index": 0.37, "bulk_over_shear_modulus": 2.13, "young_moduli_along_x_y_z_GPa": [89.0, 89.0, 149], "linear_compressibilities_along_x_y_z_per_TPa": [4.85, 4.85, 3.21], "longitudinal_sound_speed_km_per_s": 4.4, "transverse_sound_speed_km_per_s": 2.36, "mean_sound_speed_km_per_s": 2.64, "debye_temperature_K": 297, "minimum_lattice_thermal_conductivity_W_per_m_K": 0.73}, "structure": {"cell": {"a": 10.605, "c": 12.554}, "sites": [["Ba", "18f", 0.0043, 0.3608, 0.2489], ["Sr", "6c", 0, 0, 0.2524], ["Bi", "3a", 0, 0, 0], ["Bi", "3b", 0, 0, 0.5], ["O", "18f", 0.0183, 0.1858, 0.3837], ["O", "18f", 0.0273, 0.8525, 0.899]], "relaxed_in": "r²SCAN", "starting_structure": "a guess, made by putting other elements into another crystal's structure, and relaxing or resizing it with learned potentials"}, "ground_state": {"method": "r²SCAN", "program": "dft", "energy_above_hull_meV_per_atom": 7, "magnetic_order": "none"}, "notes_on_the_results": {"notes": ["The remaining notes are on the crystal's structure and ground state.", "At its size, the gap in r²SCAN is typically 20 to 40% too narrow, by our tests, and can be under half the real one."]}, "run_times": {"this_property": ["r²SCAN relaxation in a fixed cell for the elastic constants, 5 runs (22 atoms, 128 k-points): from 16 s (1 step) to 78 s (7 steps) on 16 vCPUs (AMD EPYC), summing to 5.0 min."]}}